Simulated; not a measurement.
{"material": "amorphous Al₄₇Y₄₁Si₁₂ oxide", "family": "silicate, aluminate and oxynitride glasses", "design": {"Al": 47, "Mg": 0, "Sr": 0, "La": 0, "Y": 41, "Sc": 0, "Ta": 0, "Ti": 0, "nitrogen": 0}, "nominal_atomic_percent": {"Al": 18.36, "Y": 16.02, "Si": 4.69, "O": 60.94}, "method": "One small cell of this glass, which a learned potential quenched from the melt. r²SCAN in the DFT code relaxed the atoms without spin, in a cell whose volume the potential had set, and HSE06 was run on the result. A gap lies between a cell's highest filled and lowest empty levels at Γ, so tail and defect states count. The formation energy is from the elements' crystals and O₂ and N₂ molecules, with no correction. The quench is many orders of magnitude faster than any real melt's, and the glass has no hydrogen or pores, so a deposited film may be denser or lighter. This composition may crystallise or unmix when it is really melted.", "check_against_measurements": "None of these values has been checked against measurements.", "atoms_in_the_cell": {"Al": 15, "O": 50, "Si": 4, "Y": 13}, "shows_crystalline_order": false, "formation_energy_ev_per_atom": -3.393, "r2scan_gap_ev": 4.663, "hse06_gap_ev": 5.695, "relaxation": {"converged": true, "steps": 9, "energy_change_ev": -0.114, "largest_force_left_ev_per_angstrom": 0.023}, "structure_from_the_learned_potential": {"cubic_cell_side_angstrom": 10.181, "positions_angstrom": {"Al": [[7.294, 2.481, 0.245], [1.313, 5.995, 2.884], [7.028, 9.546, 0.642], [5.715, 1.809, 4.903], [8.802, 8.755, 8.53], [2.293, 2.713, 9.076], [3.25, 7.844, 1.176], [9.346, 3.537, 2.542], [4.972, 2.194, 2.327], [0.753, 1.314, 3.69], [4.087, 0.321, 10.168], [1.454, 5.508, 10.073], [3.419, 10.139, 3.19], [0.006, 1.292, 7.811], [7.975, 7.471, 6.275]], "O": [[6.859, 0.558, 5.371], [9.79, 2.791, 6.89], [5.012, 7.706, 5.307], [2.938, 9.563, 4.994], [2.429, 3.287, 7.406], [7.181, 8.503, 7.43], [4.503, 7.016, 0.314], [7.785, 5.777, 6.729], [8.766, 0.294, 8.034], [1.731, 0.254, 2.732], [0.109, 8.848, 9.514], [3.854, 3.554, 2.544], [9.271, 9.086, 2.327], [4.189, 1.307, 4.173], [4.091, 9.128, 7.386], [7.981, 0.863, 0.687], [0.212, 4.867, 2.214], [3.509, 1.444, 8.975], [9.936, 5.222, 9.687], [2.415, 7.504, 6.247], [9.9, 1.868, 2.376], [0.733, 4.868, 5.777], [4.606, 4.36, 5.097], [5.67, 9.829, 9.664], [6.528, 5.383, 9.535], [1.722, 6.275, 8.476], [8.137, 3.675, 1.267], [0.326, 7.244, 3.687], [5.63, 2.777, 0.759], [9.847, 0.358, 4.657], [4.654, 5.682, 7.742], [9.207, 3.403, 4.322], [7.146, 2.604, 8.664], [3.806, 8.449, 2.705], [6.579, 9.354, 2.317], [5.266, 2.237, 6.571], [7.73, 8.126, 9.931], [6.44, 2.266, 3.353], [0.766, 1.799, 9.354], [7.963, 6.718, 2.567], [8.237, 8.098, 4.647], [2.825, 9.2, 0.108], [2.561, 4.121, 10.119], [5.132, 5.649, 2.699], [9.614, 7.75, 7.086], [1.253, 0.163, 7.102], [1.939, 6.616, 1.276], [1.444, 2.424, 4.881], [4.148, 0.776, 1.683], [2.685, 5.559, 3.878]], "Si": [[0.188, 3.356, 5.458], [4.099, 4.755, 3.614], [3.742, 8.447, 5.926], [9.012, 7.757, 3.205]], "Y": [[6.253, 4.255, 7.444], [2.956, 5.249, 6.455], [0.279, 0.242, 0.86], [0.68, 8.84, 5.377], [8.218, 5.793, 0.618], [3.101, 1.438, 6.416], [7.979, 0.565, 3.449], [4.666, 4.779, 0.579], [9.872, 5.46, 7.564], [5.83, 7.612, 3.313], [6.623, 0.653, 7.588], [5.65, 7.413, 8.7], [1.916, 8.491, 8.391]]}}, "structure_relaxed_by_dft": {"cubic_cell_side_angstrom": 10.181, "positions_angstrom": {"Al": [[7.293, 2.475, 0.236], [1.3, 5.991, 2.855], [7.038, 9.525, 0.655], [5.73, 1.702, 4.893], [8.796, 8.764, 8.542], [2.298, 2.707, 9.08], [3.274, 7.82, 1.156], [9.316, 3.538, 2.582], [4.987, 2.177, 2.34], [0.783, 1.314, 3.673], [4.127, 0.316, 10.169], [1.459, 5.506, 10.041], [3.389, 10.139, 3.145], [10.159, 1.298, 7.802], [7.959, 7.492, 6.284]], "O": [[6.883, 0.486, 5.372], [9.81, 2.806, 6.885], [4.994, 7.797, 5.289], [2.808, 9.534, 4.872], [2.457, 3.28, 7.414], [7.17, 8.494, 7.459], [4.548, 6.979, 0.351], [7.737, 5.8, 6.733], [8.74, 0.296, 8.037], [1.741, 0.338, 2.611], [0.111, 8.881, 9.516], [3.854, 3.518, 2.598], [9.263, 9.068, 2.313], [4.187, 1.252, 4.191], [4.093, 9.481, 7.174], [7.986, 0.851, 0.685], [0.163, 4.882, 2.199], [3.531, 1.463, 9.014], [9.942, 5.229, 9.664], [2.491, 7.583, 6.336], [9.852, 1.87, 2.425], [0.747, 4.876, 5.804], [4.579, 4.443, 5.14], [5.695, 9.802, 9.66], [6.577, 5.35, 9.576], [1.726, 6.276, 8.453], [8.13, 3.656, 1.285], [0.325, 7.241, 3.676], [5.636, 2.761, 0.777], [9.902, 0.339, 4.645], [4.67, 5.634, 7.802], [9.199, 3.45, 4.357], [7.118, 2.592, 8.654], [3.798, 8.444, 2.681], [6.583, 9.331, 2.326], [5.313, 2.232, 6.53], [7.753, 8.102, 9.95], [6.446, 2.203, 3.367], [0.759, 1.801, 9.344], [7.949, 6.717, 2.598], [8.277, 8.133, 4.665], [2.899, 9.164, 0.061], [2.557, 4.123, 10.116], [5.097, 5.634, 2.706], [9.602, 7.741, 7.116], [1.224, 0.164, 7.102], [1.943, 6.607, 1.246], [1.443, 2.438, 4.868], [4.201, 0.747, 1.687], [2.66, 5.556, 3.855]], "Si": [[0.203, 3.374, 5.457], [4.075, 4.749, 3.641], [3.726, 8.57, 5.865], [9.008, 7.755, 3.211]], "Y": [[6.22, 4.203, 7.387], [2.945, 5.299, 6.504], [0.211, 0.295, 0.85], [0.662, 8.822, 5.405], [8.269, 5.759, 0.67], [3.115, 1.429, 6.414], [7.996, 0.525, 3.47], [4.661, 4.739, 0.611], [9.826, 5.448, 7.554], [5.794, 7.601, 3.302], [6.563, 0.611, 7.587], [5.755, 7.305, 8.78], [1.903, 8.524, 8.402]]}}, "run_times": ["a learned potential's quench at 7 K/ps in LAMMPS, 4 melts to a run, 4 runs (402 atoms): 3,063 to 4,642 s each on 4 vCPUs (AMD EPYC).", "a learned potential's quench of 6 small cells in LAMMPS (82 atoms): 174 s on 4 vCPUs (AMD EPYC).", "r²SCAN relaxation, 6 runs (79 to 82 atoms): 22 to 71 s each on 16 vCPUs (AMD EPYC, Intel Xeon).", "r²SCAN single point, 6 runs (79 to 82 atoms): 6 to 9 s each on 16 vCPUs (AMD EPYC, Intel Xeon).", "HSE06 single point, 6 runs (79 to 82 atoms): 18 to 41 s each on 16 vCPUs (AMD EPYC, Intel Xeon)."]}